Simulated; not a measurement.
{"formula": "Y4CCl6", "space_group": "Pbam", "property": "Bader charges", "method": {"name": "r²SCAN+rVV10, with Bader's analysis of the density", "program": "our DFT code", "known_error": "In our tests on over 100 crystals, our DFT code's and VASP's mean charges of an element differed by 0.01 e in the median, and by about 0.3 e at most, in perchlorates, where our DFT code's match a calculation with all the electrons."}, "notes": ["A Bader charge is not an oxidation state: in a salt it's usually smaller, and in an alloy it also counts how the atoms share the space.", "Our own script averages the atoms' charges, and gives any maximum of the density on a bond between two like atoms of a non-metal or metalloid to those atoms.", "Electrons between the atoms, as in an electride, count as an atom's unless the density has a maximum there."], "values": {"mean_charges_e": {"Y": 1.82, "C": -2.51, "Cl": -0.8}, "mean_basin_volumes_Å3": {"Y": 14.9, "C": 21.3, "Cl": 30.6}}, "structure": {"cell": {"a": 12.227, "b": 12.825, "c": 3.749}, "sites": [["Y", "4g", 0.1212, 0.1515, 0], ["Y", "4h", 0.1083, 0.9212, 0.5], ["C", "2a", 0, 0, 0], ["Cl", "4g", 0.2432, 0.826, 0], ["Cl", "4h", 0.0087, 0.2604, 0.5], ["Cl", "4h", 0.2389, 0.5769, 0.5]], "relaxed_in": "r²SCAN+rVV10", "starting_structure": "a guess, made by putting other elements into another crystal's structure, and relaxing or resizing it with learned potentials"}, "ground_state": {"method": "r²SCAN+rVV10", "program": "our DFT code", "energy_above_hull_meV_per_atom": 0, "magnetic_order": "none"}, "notes_on_the_results": {"notes": ["The basins leave out 10% of the cell, where the density is under 0.001 electrons per bohr³."]}, "run_times": {"this_property": ["Our DFT code, r²SCAN+rVV10 single point with Bader charges (22 atoms, 162 k-points): 35 s on 16 vCPUs (Intel Xeon)."]}}